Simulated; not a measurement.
{"material": "C2/c Ba₂ZnO₃(010) on Pbcn Rh₂S₃(100)", "family": "junctions of semiconductors and insulators", "design": {"substrate": "Rh2S3", "film": "Ba2ZnO3", "fit": 1}, "method": "One abrupt interface between two stoichiometric slabs in vacuum, at 0 K, with the film strained to the substrate. Indices are on the axes of each space group's standard setting. Each crystal was relaxed beforehand in r²SCAN+rVV10 in VASP. The learned potential PET-MAD ranked its faces and endings, and with D3 chose the arrangement, and but for magnetic metals and some other magnets set the film's thinning and inner displacements and each slab's far face, which DFT holds as they are. r²SCAN+rVV10 in our DFT code (PAW, 480 eV, dipole correction) relaxed up to 6 Å on each side of the interface, and the same atoms of each slab alone, for up to three pairs of endings. The values are those of the pair with the highest work of separation less the cost of its two cuts, which is the potential's less what the bare slabs gain in DFT. Band edges are those of the unstrained bulk crystals in HSE06, plus any spin–orbit shift from r²SCAN in VASP, lined up by the atoms' potentials in each slab's middle, and followed to the interface along any field there.", "check_against_measurements": {"summary": "The valence offsets were compared with published measurements on 103 pairs, whatever face was measured, and the conduction offsets on 40, many of them derived from measured gaps. They were 0.91 and 0.93 eV off (root mean square). Half of the valence offsets were within 0.38 eV, but 19 missed by over 1 eV, and the worst by 3.9 eV. Sorted afterwards, those with a face that is said to be made neutral by a partly filled plane, or with a warning of a field, did no better than predicting no change, and those with a gap of over 6 eV were about 1.2 eV off. The work and the dipole are unchecked. About a fifth of the library was added after this comparison: most of its magnets, ordered alloys and semimetals, every crystal of over 24 atoms, and those with Pr, Nd or a noble gas.", "properties": {"valence offset": {"bar": "missed, with a mean error in a change of 0.92 eV, against a bar of 0.35 and 1.76 for predicting no change", "least_change_taken_as_resolved": "0.95 eV"}, "conduction offset": {"bar": "missed, with a mean error in a change of 0.70 eV, against a bar of 0.35 and 1.42 for predicting no change", "least_change_taken_as_resolved": "0.95 eV"}}}, "known_limit": "Our DFT code often warns that a k-mesh, which is shifted off Γ, lacks the crystal's symmetry. For 107 bulk crystals with that warning, the HSE06 gaps were within 0.1 eV of VASP's. Its effect on the slabs is untested.", "warnings": ["Nothing tests how far the two crystals would react in time, or whether this interface could be grown. Other faces, endings or oxygen contents can give very different values."], "caution": "Some of these results are doubtful; see the notes after them.", "substrate": {"formula": "Rh2S3", "space_group": "Pbcn", "lattice_lengths_A": [8.486, 5.989, 6.145], "face": "(100)", "cells_in_the_ending": 1, "outer_planes_before_relaxing": "S₂, Rh₂ at 0.4 Å, S₂ at 1.3 Å, Rh₂ at 2.2 Å", "on_the_relaxed_bare_face": "each element's outermost atom lies at a depth of 0.0 Å for S and 0.5 Å for Rh", "hse06_gap_eV": 1.14, "r2scan_rvv10_gap_without_spin_orbit_coupling_eV": 0.46, "spin_orbit_coupling_included": true, "bare_ionisation_energy_eV": 5.7, "bare_electron_affinity_eV": 4.55}, "film": {"formula": "Ba2ZnO3", "space_group": "C2/c", "lattice_lengths_A": [5.803, 11.328, 12.557], "face": "(010)", "cells_in_the_ending": 1, "outer_planes_before_relaxing": "Ba₂, O₂ at 0.4 Å, Ba₂O₃ at 1.2 Å, Zn₄O₂ at 2.3 Å", "on_the_relaxed_bare_face": "each element's outermost atom lies at a depth of 0.0 Å for Ba, 0.3 Å for O and 2.2 Å for Zn", "note": "The lattice lengths are the unstrained crystal's, and the bare levels the strained film's.", "hse06_gap_eV": 4.47, "r2scan_rvv10_gap_without_spin_orbit_coupling_eV": 3.44, "spin_orbit_coupling_included": true, "bare_ionisation_energy_eV": 3.49, "bare_electron_affinity_eV": -0.98}, "fit": "1 cell of Ba₂ZnO₃(010) on 2 of Rh₂S₃(100), with [100] along [010], in 73.6 Å² and 216 atoms; the film is strained by +4.7% and −3.4% in the plane and +0.2% along its normal", "values": {"valence_offset_eV": -0.57, "conduction_offset_eV": 2.75, "work_of_separation_J_per_m2": 0.83, "shortest_distance_across_A": 2.24, "interface_dipole_eV": -2.78, "alignment": "straddling (type I), with the lower conduction edge in Rh₂S₃ and the higher valence edge in Rh₂S₃"}, "standard_errors": {}, "definitions": {"valence_offset_eV": "The film's valence edge less the substrate's.", "conduction_offset_eV": "The film's conduction edge less the substrate's.", "work_of_separation_J_per_m2": "The energy to part the interface into two relaxed slabs, with the film still strained.", "shortest_distance_across_A": "The shortest distance between an atom of the substrate and one of the film.", "interface_dipole_eV": "How far joining raises the film's levels against the substrate's, from where a common vacuum level puts them."}, "search": ["the learned potential PET-MAD, with D3's dispersion, relaxed 32 placings, and has a work of separation of 0.89 J/m² for this one", "Rh₂S₃ ends, before relaxing and in one cell of its face, in S₂, Rh₂ at 0.4 Å, S₂ at 1.3 Å, Rh₂ at 2.2 Å", "Ba₂ZnO₃ ends, before relaxing and in one cell of its face, in Ba₂, O₂ at 0.4 Å, Ba₂O₃ at 1.2 Å, Zn₄O₂ at 2.3 Å"], "other_endings": [], "bonding": "shortest distance across 2.24 Å (O–Rh, the film's atom first); contacts within 1.17 times their covalent radii and 0.7 Å of both atoms' shortest: O–Rh 2.7 per nm² at 2.24–2.27 Å, Ba–S 10.9 per nm² at 2.87–3.56 Å", "structure": {"cell_A": [[5.989, 0.0, 0.0], [0.0, 12.289, 0.0], [0.0, 0.0, 60.48]], "symbols": "S S Rh Rh S S Rh Rh S S S S Rh Rh S S Rh Rh S S S S Rh Rh S S Rh Rh S S S S Rh Rh S S Rh Rh S S S S Rh Rh S S Rh Rh S S S S Rh Rh S S Rh Rh S S S S Rh Rh S S Rh Rh S S S S Rh Rh S S Rh Rh S S S S Rh Rh S S Rh Rh S S S S Rh Rh S S Rh Rh S S S S Rh Rh S S Rh Rh S S S S Rh Rh S S Rh Rh S S Ba Ba O O Ba Ba O O O O Zn Zn Zn Zn O O O O Ba Ba O O Ba Ba Ba Ba O O Ba Ba O O O O Zn Zn Zn Zn O O O O Ba Ba O O Ba Ba Ba Ba O O Ba Ba O O O O Zn Zn Zn Zn O O O O Ba Ba O O Ba Ba Ba Ba O O Ba Ba O O O O Zn Zn Zn Zn O O O O Ba Ba O O Ba Ba", "substrate_atoms": 120, "positions_from_the_learned_potential_A": [[3.63, 0.63, 6.67], [2.35, 3.71, 6.66], [4.38, 2.78, 7.18], [1.6, 5.85, 7.18], [0.33, 1.49, 7.9], [5.65, 4.56, 7.9], [1.5, 3.26, 8.87], [4.49, 0.19, 8.87], [2.37, 5.47, 9.29], [3.62, 2.39, 9.29], [0.65, 2.42, 10.9], [5.33, 5.49, 10.9], [1.48, 0.2, 11.28], [4.51, 3.27, 11.28], [2.71, 4.61, 12.19], [3.28, 1.54, 12.19], [4.5, 5.94, 13.09], [1.49, 2.87, 13.09], [5.34, 3.73, 13.48], [0.65, 0.65, 13.48], [3.65, 0.65, 15.14], [2.34, 3.73, 15.14], [4.48, 2.87, 15.53], [1.51, 5.94, 15.53], [0.29, 1.54, 16.43], [5.7, 4.61, 16.43], [1.51, 3.27, 17.34], [4.48, 0.2, 17.34], [2.34, 5.49, 17.72], [3.65, 2.42, 17.72], [0.65, 2.42, 19.39], [5.34, 5.49, 19.39], [1.49, 0.2, 19.77], [4.5, 3.27, 19.77], [2.71, 4.61, 20.67], [3.28, 1.54, 20.67], [4.5, 5.94, 21.58], [1.49, 2.87, 21.58], [5.34, 3.73, 21.96], [0.65, 0.65, 21.96], [3.65, 0.65, 23.63], [2.34, 3.73, 23.63], [4.48, 2.87, 24.01], [1.51, 5.94, 24.01], [0.29, 1.54, 24.92], [5.7, 4.61, 24.92], [1.52, 3.26, 25.82], [4.47, 0.2, 25.84], [2.34, 5.48, 26.19], [3.65, 2.41, 26.22], [0.64, 2.39, 27.81], [5.35, 5.45, 27.79], [1.46, 0.18, 28.25], [4.51, 3.24, 28.25], [2.67, 4.55, 29.17], [3.29, 1.49, 29.25], [4.56, 5.82, 29.91], [1.41, 2.81, 29.92], [5.36, 3.73, 30.51], [0.58, 0.73, 30.38], [3.63, 6.78, 6.67], [2.35, 9.86, 6.66], [4.38, 8.92, 7.18], [1.6, 12.0, 7.18], [0.33, 7.63, 7.9], [5.65, 10.7, 7.9], [1.5, 9.41, 8.87], [4.49, 6.33, 8.87], [2.37, 11.61, 9.29], [3.62, 8.54, 9.29], [0.65, 8.56, 10.9], [5.33, 11.63, 10.9], [1.48, 6.34, 11.28], [4.51, 9.41, 11.28], [2.71, 10.75, 12.19], [3.28, 7.68, 12.19], [4.5, 12.09, 13.09], [1.49, 9.02, 13.09], [5.34, 9.87, 13.48], [0.65, 6.8, 13.48], [3.65, 6.8, 15.14], [2.34, 9.87, 15.14], [4.48, 9.02, 15.53], [1.51, 12.09, 15.53], [0.29, 7.68, 16.43], [5.7, 10.75, 16.43], [1.51, 9.42, 17.34], [4.48, 6.35, 17.34], [2.34, 11.63, 17.72], [3.65, 8.56, 17.72], [0.65, 8.56, 19.39], [5.34, 11.63, 19.39], [1.49, 6.35, 19.77], [4.5, 9.42, 19.77], [2.71, 10.75, 20.67], [3.28, 7.68, 20.67], [4.5, 12.09, 21.58], [1.49, 9.02, 21.58], [5.34, 9.87, 21.96], [0.65, 6.8, 21.96], [3.65, 6.8, 23.63], [2.34, 9.87, 23.63], [4.48, 9.02, 24.01], [1.51, 12.09, 24.01], [0.29, 7.68, 24.92], [5.7, 10.75, 24.92], [1.52, 9.41, 25.82], [4.48, 6.34, 25.82], [2.33, 11.63, 26.22], [3.65, 8.56, 26.19], [0.69, 8.55, 27.85], [5.3, 11.65, 27.88], [1.48, 6.31, 28.2], [4.52, 9.39, 28.2], [2.67, 10.68, 29.23], [3.34, 7.59, 29.17], [4.51, 11.98, 30.1], [1.48, 8.85, 30.05], [5.44, 9.87, 30.27], [0.62, 6.7, 30.36], [4.39, 4.94, 53.81], [1.43, 2.46, 53.82], [4.94, 2.31, 53.48], [0.87, 5.09, 53.48], [4.33, 11.95, 52.83], [1.48, 7.74, 52.83], [4.16, 7.1, 52.63], [1.64, 0.3, 52.63], [5.9, 9.84, 52.26], [2.91, 3.7, 51.68], [4.55, 2.62, 51.58], [1.26, 4.78, 51.58], [1.32, 10.98, 51.58], [4.49, 8.71, 51.57], [2.9, 9.84, 51.55], [5.9, 3.7, 50.53], [1.51, 6.4, 50.53], [4.29, 1.0, 50.53], [1.53, 1.54, 50.34], [4.29, 5.86, 50.33], [1.04, 11.34, 49.59], [4.76, 8.35, 49.59], [1.47, 8.69, 49.27], [4.35, 11.0, 49.28], [1.31, 4.9, 48.23], [4.5, 2.5, 48.23], [1.87, 2.27, 47.84], [3.94, 5.13, 47.84], [1.31, 11.99, 47.07], [4.51, 7.7, 47.07], [1.25, 7.23, 47.01], [4.57, 0.17, 47.01], [2.91, 9.84, 46.91], [5.9, 3.7, 45.93], [1.55, 2.64, 45.92], [4.26, 4.76, 45.92], [4.26, 10.9, 45.86], [1.55, 8.79, 45.86], [5.9, 9.85, 45.84], [2.91, 3.7, 44.87], [4.57, 6.32, 44.77], [1.25, 1.08, 44.77], [4.51, 1.56, 44.71], [1.31, 5.84, 44.71], [3.94, 11.27, 43.94], [1.87, 8.42, 43.94], [4.5, 8.64, 43.55], [1.31, 11.05, 43.55], [4.31, 4.9, 42.55], [1.51, 2.5, 42.55], [4.86, 2.27, 42.17], [0.95, 5.13, 42.17], [4.3, 11.99, 41.39], [1.51, 7.7, 41.39], [4.24, 7.23, 41.33], [1.57, 0.17, 41.34], [5.9, 9.84, 41.23], [2.91, 3.7, 40.26], [4.55, 2.64, 40.25], [1.26, 4.76, 40.25], [1.26, 10.9, 40.18], [4.55, 8.79, 40.18], [2.91, 9.85, 40.17], [5.9, 3.7, 39.2], [1.57, 6.32, 39.09], [4.24, 1.08, 39.1], [1.51, 1.56, 39.04], [4.3, 5.84, 39.04], [0.95, 11.27, 38.26], [4.86, 8.42, 38.26], [1.51, 8.64, 37.88], [4.31, 11.05, 37.88], [1.35, 4.89, 36.79], [4.46, 2.5, 36.76], [1.75, 2.22, 36.61], [4.01, 5.24, 36.58], [1.39, 11.97, 35.76], [4.5, 7.73, 35.74], [1.31, 7.21, 35.54], [4.38, 0.2, 35.67], [2.94, 9.84, 34.99], [5.9, 3.76, 34.66], [1.48, 2.56, 34.65], [4.27, 4.83, 34.63], [4.39, 11.1, 34.35], [1.44, 8.72, 34.36], [5.89, 9.88, 34.54], [2.88, 3.68, 33.98], [4.6, 6.36, 33.54], [1.03, 1.0, 33.67], [4.6, 1.83, 33.03], [1.22, 5.6, 33.18], [4.1, 11.61, 32.4], [1.72, 8.53, 32.34], [4.25, 8.49, 32.46], [1.53, 11.18, 32.42]], "relaxed_positions_A": [[3.63, 0.63, 6.67], [2.35, 3.71, 6.66], [4.38, 2.78, 7.18], [1.6, 5.85, 7.18], [0.33, 1.49, 7.9], [5.65, 4.56, 7.9], [1.5, 3.26, 8.87], [4.49, 0.19, 8.87], [2.37, 5.47, 9.29], [3.62, 2.39, 9.29], [0.65, 2.42, 10.9], [5.33, 5.49, 10.9], [1.48, 0.2, 11.28], [4.51, 3.27, 11.28], [2.71, 4.61, 12.19], [3.28, 1.54, 12.19], [4.5, 5.94, 13.09], [1.49, 2.87, 13.09], [5.34, 3.73, 13.48], [0.65, 0.65, 13.48], [3.65, 0.65, 15.14], [2.34, 3.73, 15.14], [4.48, 2.87, 15.53], [1.51, 5.94, 15.53], [0.29, 1.54, 16.43], [5.7, 4.61, 16.43], [1.51, 3.27, 17.34], [4.48, 0.2, 17.34], [2.34, 5.49, 17.72], [3.65, 2.42, 17.72], [0.65, 2.42, 19.39], [5.34, 5.49, 19.39], [1.49, 0.2, 19.77], [4.5, 3.27, 19.77], [2.71, 4.61, 20.67], [3.28, 1.54, 20.67], [4.5, 5.94, 21.58], [1.49, 2.87, 21.58], [5.34, 3.73, 21.96], [0.65, 0.65, 21.96], [3.65, 0.65, 23.63], [2.34, 3.73, 23.63], [4.48, 2.87, 24.01], [1.51, 5.94, 24.01], [0.29, 1.54, 24.92], [5.7, 4.61, 24.92], [1.52, 3.28, 25.83], [4.47, 0.2, 25.83], [2.35, 5.48, 26.19], [3.65, 2.41, 26.23], [0.65, 2.4, 27.83], [5.34, 5.46, 27.82], [1.47, 0.19, 28.25], [4.5, 3.25, 28.25], [2.67, 4.55, 29.19], [3.28, 1.49, 29.27], [4.56, 5.81, 29.94], [1.41, 2.8, 29.94], [5.34, 3.72, 30.51], [0.58, 0.72, 30.38], [3.63, 6.78, 6.67], [2.35, 9.86, 6.66], [4.38, 8.92, 7.18], [1.6, 12.0, 7.18], [0.33, 7.63, 7.9], [5.65, 10.7, 7.9], [1.5, 9.41, 8.87], [4.49, 6.33, 8.87], [2.37, 11.61, 9.29], [3.62, 8.54, 9.29], [0.65, 8.56, 10.9], [5.33, 11.63, 10.9], [1.48, 6.34, 11.28], [4.51, 9.41, 11.28], [2.71, 10.75, 12.19], [3.28, 7.68, 12.19], [4.5, 12.09, 13.09], [1.49, 9.02, 13.09], [5.34, 9.87, 13.48], [0.65, 6.8, 13.48], [3.65, 6.8, 15.14], [2.34, 9.87, 15.14], [4.48, 9.02, 15.53], [1.51, 12.09, 15.53], [0.29, 7.68, 16.43], [5.7, 10.75, 16.43], [1.51, 9.42, 17.34], [4.48, 6.35, 17.34], [2.34, 11.63, 17.72], [3.65, 8.56, 17.72], [0.65, 8.56, 19.39], [5.34, 11.63, 19.39], [1.49, 6.35, 19.77], [4.5, 9.42, 19.77], [2.71, 10.75, 20.67], [3.28, 7.68, 20.67], [4.5, 12.09, 21.58], [1.49, 9.02, 21.58], [5.34, 9.87, 21.96], [0.65, 6.8, 21.96], [3.65, 6.8, 23.63], [2.34, 9.87, 23.63], [4.48, 9.02, 24.01], [1.51, 12.09, 24.01], [0.29, 7.68, 24.92], [5.7, 10.75, 24.92], [1.51, 9.41, 25.82], [4.47, 6.35, 25.82], [2.34, 11.62, 26.22], [3.64, 8.56, 26.19], [0.68, 8.56, 27.85], [5.29, 11.66, 27.88], [1.48, 6.31, 28.2], [4.51, 9.4, 28.21], [2.68, 10.68, 29.26], [3.33, 7.6, 29.18], [4.52, 11.97, 30.11], [1.46, 8.83, 30.06], [5.43, 9.86, 30.29], [0.63, 6.7, 30.37], [4.39, 4.95, 53.82], [1.42, 2.47, 53.82], [4.94, 2.32, 53.48], [0.86, 5.09, 53.49], [4.33, 11.96, 52.83], [1.47, 7.74, 52.83], [4.16, 7.11, 52.64], [1.64, 0.31, 52.64], [5.89, 9.85, 52.26], [2.9, 3.71, 51.68], [4.55, 2.63, 51.58], [1.26, 4.79, 51.58], [1.32, 10.98, 51.58], [4.48, 8.72, 51.58], [2.9, 9.85, 51.55], [5.9, 3.71, 50.53], [1.51, 6.41, 50.53], [4.29, 1.01, 50.53], [1.53, 1.55, 50.34], [4.28, 5.87, 50.34], [1.03, 11.35, 49.6], [4.76, 8.36, 49.6], [1.47, 8.7, 49.28], [4.34, 11.01, 49.28], [1.31, 4.91, 48.23], [4.5, 2.51, 48.23], [1.86, 2.28, 47.85], [3.94, 5.14, 47.84], [1.3, 11.99, 47.07], [4.5, 7.71, 47.07], [1.24, 7.24, 47.01], [4.56, 0.18, 47.01], [2.9, 9.85, 46.91], [5.9, 3.71, 45.94], [1.55, 2.65, 45.93], [4.25, 4.77, 45.92], [4.25, 10.91, 45.86], [1.55, 8.8, 45.86], [5.9, 9.86, 45.85], [2.9, 3.71, 44.87], [4.56, 6.33, 44.77], [1.24, 1.09, 44.77], [4.5, 1.57, 44.72], [1.3, 5.85, 44.72], [3.94, 11.28, 43.94], [1.86, 8.43, 43.94], [4.5, 8.65, 43.55], [1.31, 11.06, 43.55], [4.3, 4.91, 42.56], [1.5, 2.51, 42.56], [4.86, 2.28, 42.17], [0.94, 5.14, 42.17], [4.3, 11.99, 41.4], [1.51, 7.71, 41.4], [4.24, 7.24, 41.34], [1.57, 0.18, 41.34], [5.9, 9.85, 41.24], [2.9, 3.71, 40.26], [4.54, 2.65, 40.25], [1.26, 4.77, 40.25], [1.26, 10.91, 40.19], [4.54, 8.8, 40.18], [2.9, 9.86, 40.17], [5.9, 3.71, 39.2], [1.57, 6.33, 39.1], [4.24, 1.09, 39.1], [1.51, 1.57, 39.04], [4.3, 5.85, 39.04], [0.94, 11.28, 38.27], [4.86, 8.43, 38.27], [1.5, 8.65, 37.88], [4.3, 11.06, 37.88], [1.33, 4.88, 36.84], [4.47, 2.52, 36.81], [1.79, 2.23, 36.6], [3.99, 5.25, 36.57], [1.37, 11.99, 35.77], [4.49, 7.73, 35.75], [1.29, 7.22, 35.51], [4.42, 0.23, 35.63], [2.93, 9.86, 34.9], [5.91, 3.76, 34.7], [1.5, 2.58, 34.66], [4.26, 4.83, 34.63], [4.39, 11.12, 34.33], [1.41, 8.73, 34.34], [5.87, 9.89, 34.5], [2.88, 3.7, 33.92], [4.6, 6.35, 33.5], [1.07, 1.02, 33.65], [4.6, 1.84, 33.09], [1.24, 5.61, 33.24], [4.13, 11.66, 32.32], [1.69, 8.57, 32.28], [4.21, 8.51, 32.5], [1.56, 11.2, 32.45]], "largest_force_eV_per_A": 0.038}, "notes_on_the_results": {"warnings": ["Alone, the slab of Ba₂ZnO₃ has states deep in its gap, as a face that isn't fully reconstructed does. Its bare levels, the dipole and the work may therefore be far from a real surface's, and so may the line-up where the crystals hardly bond."]}, "run_times": ["structure search with the learned potential PET-MAD and D3 (216 atoms): 444 s on 16 vCPUs (AMD EPYC).", "r²SCAN+rVV10 potentials and edges of a bulk crystal in our DFT code, 2 runs (20 to 24 atoms): 7 to 14 s each on 16 vCPUs (AMD EPYC).", "HSE06 band edges of a bulk crystal in our DFT code, 2 runs (20 to 24 atoms): 9 to 10 s each on 60 vCPUs (AMD EPYC).", "r²SCAN+rVV10 relaxation of a slab in our DFT code, 3 runs (96 to 216 atoms): 107 to 2,252 s each on 16 vCPUs (AMD EPYC, Intel Xeon).", "r²SCAN+rVV10 single point of a slab in our DFT code, 3 runs (96 to 216 atoms): 78 to 716 s each on 16 vCPUs (AMD EPYC)."]}